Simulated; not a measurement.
{"material": "amorphous Si₅₈Ta₂₈Al₁₄ oxynitride with 22% N", "family": "silicate, aluminate and oxynitride glasses", "design": {"Al": 14, "Mg": 0, "Sr": 0, "La": 0, "Y": 0, "Sc": 0, "Ta": 28, "Ti": 0, "nitrogen": 22}, "nominal_atomic_percent": {"Si": 20.25, "Ta": 9.77, "Al": 4.89, "O": 50.77, "N": 14.32}, "method": "One small cell of this glass, which a learned potential quenched from the melt. r²SCAN in the DFT code relaxed the atoms without spin, in a cell whose volume the potential had set, and HSE06 was run on the result. A gap lies between a cell's highest filled and lowest empty levels at Γ, so tail and defect states count. The formation energy is from the elements' crystals and O₂ and N₂ molecules, with no correction. The quench is many orders of magnitude faster than any real melt's, and the glass has no hydrogen or pores, so a deposited film may be denser or lighter. This composition may crystallise, unmix or lose nitrogen when it is really melted.", "check_against_measurements": "None of these values has been checked against measurements.", "atoms_in_the_cell": {"Al": 4, "N": 12, "O": 42, "Si": 17, "Ta": 8}, "shows_crystalline_order": false, "formation_energy_ev_per_atom": -2.458, "r2scan_gap_ev": 2.718, "hse06_gap_ev": 3.621, "relaxation": {"converged": true, "steps": 9, "energy_change_ev": -0.211, "largest_force_left_ev_per_angstrom": 0.026}, "structure_from_the_learned_potential": {"cubic_cell_side_angstrom": 10.587, "positions_angstrom": {"Al": [[5.037, 0.395, 2.924], [0.45, 4.734, 9.78], [2.79, 8.471, 2.498], [7.851, 7.858, 0.536]], "N": [[7.741, 1.525, 10.372], [2.281, 5.125, 9.499], [7.211, 4.025, 10.293], [4.788, 5.554, 9.304], [4.534, 0.612, 0.388], [10.584, 2.203, 3.693], [10.107, 3.067, 9.782], [1.707, 9.94, 2.629], [6.778, 9.388, 0.607], [2.241, 2.092, 1.757], [4.185, 2.965, 10.199], [6.634, 1.0, 2.144]], "O": [[2.0, 10.278, 7.053], [2.69, 7.009, 3.689], [6.173, 1.475, 6.683], [8.921, 8.118, 4.311], [8.418, 6.684, 2.052], [5.898, 3.679, 1.847], [7.338, 9.212, 6.149], [4.392, 1.993, 3.02], [1.907, 1.43, 9.86], [4.49, 8.32, 10.323], [10.572, 0.819, 8.301], [8.658, 3.964, 2.646], [2.907, 2.952, 4.751], [9.024, 3.807, 5.254], [4.442, 9.46, 7.259], [6.706, 6.396, 0.397], [2.889, 4.493, 2.666], [8.087, 2.964, 7.935], [9.115, 7.449, 6.971], [4.434, 9.334, 2.196], [7.099, 6.677, 5.566], [2.222, 5.175, 5.835], [6.316, 5.649, 3.347], [3.541, 3.648, 7.51], [0.328, 4.891, 3.695], [7.4, 5.977, 8.377], [8.726, 7.805, 9.627], [2.606, 7.144, 1.164], [9.043, 8.883, 1.585], [10.482, 0.402, 5.687], [10.298, 0.687, 0.517], [0.497, 5.209, 0.907], [9.357, 0.195, 3.03], [1.424, 2.404, 6.723], [8.145, 1.392, 5.064], [5.181, 10.365, 4.569], [4.58, 6.142, 5.307], [6.293, 4.147, 5.56], [2.692, 7.857, 6.074], [2.549, 8.059, 8.613], [10.063, 5.714, 8.744], [0.342, 7.362, 2.726]], "Si": [[5.077, 9.545, 0.612], [2.872, 8.929, 7.266], [0.867, 0.863, 6.92], [0.266, 1.533, 9.745], [3.175, 1.729, 0.278], [8.169, 7.845, 5.735], [8.885, 6.743, 8.445], [3.68, 4.204, 9.084], [3.01, 6.505, 5.244], [9.813, 3.713, 3.811], [6.474, 5.464, 9.611], [9.602, 1.014, 4.446], [6.055, 5.651, 4.939], [3.087, 2.911, 3.096], [8.389, 2.939, 9.577], [2.517, 3.565, 6.212], [9.397, 7.804, 2.781]], "Ta": [[3.262, 6.85, 9.902], [5.812, 10.3, 6.255], [8.064, 0.165, 1.249], [0.755, 0.841, 2.237], [7.266, 4.974, 1.853], [7.56, 2.881, 6.148], [5.962, 2.244, 0.584], [1.416, 5.747, 2.386]]}}, "structure_relaxed_by_dft": {"cubic_cell_side_angstrom": 10.587, "positions_angstrom": {"Al": [[4.989, 0.451, 2.819], [0.456, 4.724, 9.769], [2.748, 8.435, 2.485], [7.876, 7.863, 0.555]], "N": [[7.741, 1.528, 10.377], [2.284, 5.132, 9.489], [7.233, 4.025, 10.259], [4.793, 5.541, 9.305], [4.543, 0.623, 0.581], [10.556, 2.203, 3.726], [10.142, 3.044, 9.786], [1.673, 9.91, 2.633], [6.771, 9.363, 0.674], [2.221, 2.089, 1.781], [4.195, 2.933, 10.182], [6.653, 1.03, 2.113]], "O": [[1.992, 10.283, 7.02], [2.68, 6.992, 3.682], [6.155, 1.493, 6.685], [8.955, 8.08, 4.305], [8.454, 6.682, 2.041], [5.914, 3.709, 1.819], [7.36, 9.235, 6.105], [4.416, 2.055, 3.098], [1.944, 1.404, 9.866], [4.478, 8.351, 10.314], [10.584, 0.784, 8.329], [8.668, 3.982, 2.62], [2.818, 2.922, 4.759], [8.963, 3.807, 5.233], [4.452, 9.506, 7.152], [6.725, 6.39, 0.398], [2.88, 4.477, 2.678], [8.135, 2.957, 7.927], [9.122, 7.47, 6.983], [4.405, 9.263, 2.219], [7.092, 6.702, 5.578], [2.21, 5.174, 5.834], [6.347, 5.623, 3.381], [3.512, 3.638, 7.503], [0.296, 4.91, 3.688], [7.389, 6.017, 8.378], [8.742, 7.825, 9.644], [2.591, 7.124, 1.127], [9.067, 8.905, 1.58], [10.43, 0.396, 5.712], [10.344, 0.663, 0.517], [0.511, 5.151, 0.916], [9.346, 0.172, 3.072], [1.367, 2.413, 6.745], [8.107, 1.385, 5.074], [5.219, 10.404, 4.48], [4.57, 6.15, 5.31], [6.28, 4.177, 5.643], [2.69, 7.866, 6.035], [2.595, 8.064, 8.557], [10.028, 5.699, 8.766], [0.367, 7.374, 2.678]], "Si": [[5.069, 9.522, 0.663], [2.887, 8.948, 7.214], [0.835, 0.855, 6.928], [0.31, 1.512, 9.76], [3.181, 1.733, 0.315], [8.191, 7.859, 5.729], [8.883, 6.765, 8.457], [3.679, 4.184, 9.084], [2.994, 6.493, 5.231], [9.813, 3.712, 3.814], [6.484, 5.473, 9.603], [9.572, 1.015, 4.462], [6.052, 5.654, 4.974], [3.067, 2.908, 3.119], [8.428, 2.927, 9.583], [2.477, 3.552, 6.216], [9.425, 7.818, 2.759]], "Ta": [[3.286, 6.844, 9.864], [5.836, 10.33, 6.159], [8.064, 0.158, 1.258], [0.743, 0.82, 2.243], [7.284, 5.002, 1.863], [7.546, 2.877, 6.171], [6.001, 2.275, 0.579], [1.414, 5.728, 2.376]]}}, "run_times": ["a learned potential's quench at 7 K/ps in LAMMPS, 4 melts to a run, 4 runs (398 to 401 atoms): 2,659 to 3,710 s each on 4 vCPUs (AMD EPYC, Intel Xeon).", "a learned potential's quench of 6 small cells in LAMMPS (83 atoms): 205 s on 4 vCPUs (AMD EPYC).", "r²SCAN relaxation, 6 runs (80 to 83 atoms): 44 to 97 s each on 16 vCPUs (Intel Xeon).", "r²SCAN single point, 6 runs (80 to 83 atoms): 6 to 22 s each on 16 vCPUs (Intel Xeon).", "HSE06 single point, 6 runs (80 to 83 atoms): 16 to 48 s each on 16 vCPUs (Intel Xeon)."]}